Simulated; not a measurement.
{"formula": "RaCu2O4", "space_group": "I4_1/a", "property": "Bader charges", "method": {"name": "r²SCAN, with Bader's analysis of the density", "program": "our DFT code", "known_error": "In our tests on over 100 crystals, our DFT code's and VASP's mean charges of an element differed by 0.01 e in the median, and by about 0.3 e at most, in perchlorates, where our DFT code's match a calculation with all the electrons."}, "notes": ["A Bader charge is not an oxidation state: in a salt it's usually smaller, and in an alloy it also counts how the atoms share the space.", "Our own script averages the atoms' charges, and gives any maximum of the density on a bond between two like atoms of a non-metal or metalloid to those atoms.", "The values leave out spin–orbit coupling.", "The remaining notes are on the crystal's structure and ground state.", "Nearly all the compounds of Ra from which the hull is built are copies of like elements' compounds, so a missing competing phase is likelier than usual.", "In our tests on oxides and fluorides of Cu or Ag that is beyond divalent, the gap in r²SCAN was typically 45 to 65% narrower than HSE06's, which may itself be too wide."], "values": {"mean_charges_e": {"Ra": 1.66, "Cu": 1.25, "O": -1.04}, "mean_basin_volumes_Å3": {"Ra": 26.1, "Cu": 10.4, "O": 12.6}}, "structure": {"origin_choice": 2, "cell": {"a": 6.422, "c": 9.45}, "sites": [["Ra", "4a", 0, 0.25, 0.125], ["Cu", "8d", 0, 0, 0.5], ["O", "16f", 0.1496, 0.013, 0.6654]], "relaxed_in": "r²SCAN", "starting_structure": "a guess, made by putting other elements into another crystal's structure, with its cell estimated from like compounds, by learned potentials and a fit to DFT's volumes"}, "ground_state": {"method": "r²SCAN", "program": "our DFT code", "energy_above_hull_meV_per_atom": 0, "magnetic_order": "none"}, "run_times": {"this_property": ["Our DFT code, r²SCAN single point with Bader charges (14 atoms, 200 k-points): 41 s on 4 vCPUs (Intel Xeon)."]}}